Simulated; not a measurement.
{"material": "P4mm PbTiO₃(100) on P-3m1 SrMg₂Bi₂(0001)", "family": "junctions of semiconductors and insulators", "design": {"substrate": "SrMg2Bi2", "film": "PbTiO3", "fit": 1}, "method": "One abrupt interface between two stoichiometric slabs in vacuum, at 0 K, with the film strained to the substrate. Indices are on the axes of each space group's standard setting. Each crystal was relaxed beforehand in r²SCAN+rVV10 in VASP. The learned potential PET-MAD ranked its faces and endings, and with D3 chose the arrangement, and but for magnetic metals and some other magnets set the film's thinning and inner displacements and each slab's far face, which DFT holds as they are. r²SCAN+rVV10 in our DFT code (PAW, 480 eV, dipole correction) relaxed up to 6 Å on each side of the interface, and the same atoms of each slab alone, for up to three pairs of endings. The values are those of the pair with the highest work of separation less the cost of its two cuts, which is the potential's less what the bare slabs gain in DFT. Band edges are those of the unstrained bulk crystals in HSE06, plus any spin–orbit shift, lined up by the atoms' potentials in each slab's middle, and followed to the interface along any field there. The spin–orbit shifts of SrMg₂Bi₂ and PbTiO₃ are HSE06's own, on that build. They're how far the whole zone's edges move, against the mean potential, when the coupling is turned on.", "check_against_measurements": {"summary": "The valence offsets were compared with published measurements on 103 pairs, whatever face was measured, and the conduction offsets on 40, many of them derived from measured gaps. They were 0.91 and 0.93 eV off (root mean square). Half of the valence offsets were within 0.38 eV, but 19 missed by over 1 eV, and the worst by 3.9 eV. Sorted afterwards, those with a face that is said to be made neutral by a partly filled plane, or with a warning of a field, did no better than predicting no change, and those with a gap of over 6 eV were about 1.2 eV off. The work and the dipole are unchecked. About a fifth of the library was added after this comparison: most of its magnets, ordered alloys and semimetals, every crystal of over 24 atoms, and those with Pr, Nd or a noble gas.", "properties": {"valence offset": {"bar": "missed, with a mean error in a change of 0.92 eV, against a bar of 0.35 and 1.76 for predicting no change", "least_change_taken_as_resolved": "0.95 eV"}, "conduction offset": {"bar": "missed, with a mean error in a change of 0.70 eV, against a bar of 0.35 and 1.42 for predicting no change", "least_change_taken_as_resolved": "0.95 eV"}}}, "warnings": ["Nothing tests how far the two crystals would react in time, or whether this interface could be grown. Other faces, endings or oxygen contents can give very different values."], "caution": "Some of these results are doubtful; see the notes after them.", "substrate": {"formula": "SrMg2Bi2", "space_group": "P-3m1", "lattice_lengths_A": [4.796, 4.796, 7.939], "face": "(0001)", "cells_in_the_ending": 1, "outer_planes_before_relaxing": "Mg, Bi at 1.0 Å, Sr at 3.0 Å", "on_the_relaxed_bare_face": "each element's outermost atom lies at a depth of 0.0 Å for Mg, 0.6 Å for Bi and 2.7 Å for Sr", "hse06_gap_eV": 0.48, "r2scan_rvv10_gap_without_spin_orbit_coupling_eV": 1.14, "spin_orbit_coupling_included": true, "bare_ionisation_energy_eV": 3.39, "bare_electron_affinity_eV": 2.91}, "film": {"formula": "PbTiO3", "space_group": "P4mm", "lattice_lengths_A": [3.895, 3.895, 4.133], "face": "(100)", "cells_in_the_ending": 1, "outer_planes_before_relaxing": "TiO₂, PbO at 1.9 Å", "on_the_relaxed_bare_face": "each element's outermost atom lies at a depth of 0.0 Å for O, 0.2 Å for Ti and 1.6 Å for Pb", "note": "The lattice lengths are the unstrained crystal's, and the bare levels the strained film's.", "hse06_gap_eV": 2.84, "r2scan_rvv10_gap_without_spin_orbit_coupling_eV": 2.0, "spin_orbit_coupling_included": true, "bare_ionisation_energy_eV": 6.22, "bare_electron_affinity_eV": 3.38}, "fit": "6 cells of PbTiO₃(100) on 5 of SrMg₂Bi₂(0001), with [001] along [1-100], in 99.6 Å² and 225 atoms; the film is strained by +2.6% and +0.5% in the plane and −1.0% along its normal", "values": {"valence_offset_eV": null, "conduction_offset_eV": null, "work_of_separation_J_per_m2": 1.36, "shortest_distance_across_A": 2.03, "interface_dipole_eV": null, "alignment": null}, "standard_errors": {"valence_offset_eV": null, "conduction_offset_eV": null, "interface_dipole_eV": null}, "definitions": {"valence_offset_eV": "The film's valence edge less the substrate's.", "conduction_offset_eV": "The film's conduction edge less the substrate's.", "work_of_separation_J_per_m2": "The energy to part the interface into two relaxed slabs, with the film still strained.", "shortest_distance_across_A": "The shortest distance between an atom of the substrate and one of the film.", "interface_dipole_eV": "How far joining raises the film's levels against the substrate's, from where a common vacuum level puts them.", "standard_errors": "Rough allowances for tied endings, a field in a slab, charge in r²SCAN's bands or a semimetal's gap on the k-mesh. They aren't statistical, and leave out the method's own error."}, "search": ["the learned potential PET-MAD, with D3's dispersion, relaxed 32 placings of 2 pairs of endings, and has a work of separation of 1.33 J/m² for this one", "SrMg₂Bi₂ ends, before relaxing and in one cell of its face, in Mg, Bi at 1.0 Å, Sr at 3.0 Å", "PbTiO₃ ends, before relaxing and in one cell of its face, in TiO₂, PbO at 1.9 Å"], "other_endings": null, "bonding": "shortest distance across 2.03 Å (O–Mg, the film's atom first); contacts within 1.17 times their covalent radii and 0.7 Å of both atoms' shortest: O–Mg 9.0 per nm² at 2.03–2.17 Å, Ti–Bi 5.0 per nm² at 2.96–3.38 Å", "structure": {"cell_A": [[0.0, 8.307, 0.0], [-11.99, -4.153, 0.0], [0.0, 0.0, 56.0]], "symbols": "Mg Bi Sr Bi Mg Mg Bi Sr Bi Mg Mg Bi Sr Bi Mg Mg Bi Sr Bi Mg Mg Bi Sr Bi Mg Mg Bi Sr Bi Mg Mg Bi Sr Bi Mg Mg Bi Sr Bi Mg Mg Bi Sr Bi Mg Mg Bi Sr Bi Mg Mg Bi Sr Bi Mg Mg Bi Sr Bi Mg Mg Bi Sr Bi Mg Mg Bi Sr Bi Mg Mg Bi Sr Bi Mg Pb O Ti O O Pb O Ti O O Pb O Ti O O Pb O Ti O O Pb O Ti O O Pb O Ti O O Pb O Ti O O Pb O Ti O O Pb O Ti O O Pb O Ti O O Pb O Ti O O Pb O Ti O O Pb O Ti O O Pb O Ti O O Pb O Ti O O Pb O Ti O O Pb O Ti O O Pb O Ti O O Pb O Ti O O Pb O Ti O O Pb O Ti O O Pb O Ti O O Pb O Ti O O Pb O Ti O O Pb O Ti O O Pb O Ti O O Pb O Ti O O Pb O Ti O O Pb O Ti O O Pb O Ti O O", "substrate_atoms": 75, "positions_from_the_learned_potential_A": [[-7.2, 1.39, 7.6], [-9.59, 2.77, 8.18], [-9.59, 0.0, 10.3], [-7.19, 1.38, 12.33], [-9.59, 2.77, 13.29], [-7.19, 1.38, 15.28], [-9.59, 2.77, 16.25], [-9.59, 0.0, 18.26], [-7.19, 1.38, 20.27], [-9.59, 2.77, 21.23], [-7.19, 1.38, 23.22], [-9.59, 2.77, 24.18], [-9.6, -0.03, 26.24], [-7.09, 1.46, 28.1], [-9.37, 2.68, 29.46], [-2.4, 1.39, 7.6], [-4.8, 2.77, 8.18], [-4.79, 0.0, 10.3], [-2.4, 1.38, 12.33], [-4.8, 2.77, 13.29], [-2.4, 1.38, 15.28], [-4.8, 2.77, 16.25], [-4.8, 0.0, 18.26], [-2.4, 1.38, 20.27], [-4.8, 2.77, 21.23], [-2.4, 1.38, 23.22], [-4.8, 2.77, 24.18], [-4.79, -0.02, 26.2], [-2.56, 1.49, 28.15], [-4.95, 2.91, 29.76], [-4.8, 5.54, 7.6], [-7.19, -1.38, 8.18], [-7.19, 4.16, 10.3], [-4.8, 5.54, 12.33], [-7.19, -1.38, 13.29], [-4.8, 5.54, 15.28], [-7.19, -1.38, 16.25], [-7.19, 4.15, 18.26], [-4.8, 5.54, 20.27], [-7.19, -1.38, 21.23], [-4.8, 5.54, 23.22], [-7.19, -1.38, 24.18], [-7.2, 4.18, 26.27], [-4.76, 5.49, 28.22], [-7.25, -1.28, 28.9], [-9.59, -2.77, 7.6], [-0.0, 2.77, 8.18], [-11.99, -4.15, 10.3], [-9.59, -2.77, 12.33], [-0.0, 2.77, 13.29], [-9.59, -2.77, 15.28], [-0.0, 2.77, 16.25], [0.0, 0.0, 18.26], [-9.59, -2.77, 20.27], [-0.0, 2.77, 21.23], [-9.59, -2.77, 23.22], [-0.0, 2.77, 24.18], [-0.01, 8.3, 26.24], [-9.73, -2.84, 28.29], [-0.25, 2.74, 29.43], [-0.0, 5.54, 7.6], [-2.4, 6.92, 8.18], [-2.39, 4.16, 10.3], [-0.0, 5.54, 12.33], [-2.4, 6.92, 13.29], [-0.0, 5.54, 15.28], [-2.4, 6.92, 16.25], [-2.4, 4.15, 18.26], [-0.0, 5.54, 20.27], [-2.4, 6.92, 21.23], [-0.0, 5.54, 23.22], [-2.4, 6.92, 24.18], [-2.39, 4.17, 26.25], [-11.87, 1.34, 28.2], [-2.27, 7.05, 28.97], [-0.91, 2.64, 48.37], [-2.94, 5.45, 48.4], [-2.93, 5.06, 46.57], [-2.95, 3.29, 46.55], [-0.94, 5.41, 46.54], [-0.93, 2.8, 44.56], [-2.94, 5.43, 44.58], [-2.94, 5.07, 42.68], [-2.94, 3.29, 42.68], [-0.94, 5.38, 42.68], [-0.94, 2.83, 40.75], [-2.93, 5.41, 40.75], [-2.94, 5.07, 38.82], [-2.94, 3.29, 38.82], [-0.94, 5.38, 38.82], [-0.94, 2.83, 36.89], [-2.93, 5.41, 36.89], [-2.95, 5.04, 35.01], [-2.95, 3.28, 34.95], [-0.94, 5.39, 34.96], [-0.92, 2.75, 32.92], [-2.96, 5.5, 33.11], [-3.17, 5.16, 31.25], [-3.26, 3.39, 31.02], [-1.08, 5.28, 31.29], [-0.91, 6.79, 48.37], [-2.94, 1.3, 48.4], [-2.93, 0.9, 46.57], [-2.95, -0.87, 46.55], [-0.94, 1.25, 46.54], [-0.93, 6.95, 44.56], [-2.94, 1.28, 44.58], [-2.94, 0.92, 42.68], [-2.94, -0.86, 42.68], [-0.94, 1.23, 42.68], [-0.94, 6.98, 40.75], [-2.93, 1.26, 40.75], [-2.94, 0.92, 38.82], [-2.94, -0.86, 38.82], [-0.94, 1.23, 38.82], [-0.94, 6.98, 36.89], [-2.93, 1.26, 36.89], [-2.92, 0.96, 34.98], [-2.91, -0.81, 34.97], [-0.93, 1.24, 34.96], [-1.04, 7.01, 33.11], [-2.86, 1.21, 32.93], [-3.05, 0.89, 31.03], [-2.83, -0.9, 30.9], [-0.68, 1.3, 30.95], [-4.91, 2.64, 48.37], [-6.94, 5.45, 48.4], [-6.92, 5.06, 46.57], [-6.94, 3.29, 46.55], [-4.94, 5.41, 46.54], [-4.92, 2.8, 44.56], [-6.94, 5.43, 44.58], [-6.93, 5.07, 42.68], [-6.93, 3.29, 42.68], [-4.93, 5.38, 42.68], [-4.93, 2.83, 40.75], [-6.93, 5.41, 40.75], [-6.93, 5.07, 38.82], [-6.93, 3.29, 38.82], [-4.93, 5.38, 38.82], [-4.93, 2.83, 36.89], [-6.93, 5.41, 36.89], [-6.97, 5.05, 35.02], [-6.92, 3.28, 34.96], [-4.93, 5.4, 34.99], [-4.98, 2.8, 33.08], [-6.91, 5.47, 33.14], [-6.93, 5.13, 31.32], [-6.63, 3.39, 31.03], [-4.97, 5.52, 31.41], [-4.91, -1.51, 48.37], [-6.94, 1.3, 48.4], [-6.92, 0.9, 46.57], [-6.94, -0.87, 46.55], [-4.94, 1.25, 46.54], [-4.92, -1.35, 44.56], [-6.94, 1.28, 44.58], [-6.93, 0.92, 42.68], [-6.93, -0.86, 42.68], [-4.93, 1.23, 42.68], [-4.93, -1.33, 40.75], [-6.93, 1.26, 40.75], [-6.93, 0.92, 38.82], [-6.93, -0.86, 38.82], [-4.93, 1.23, 38.82], [-4.93, -1.33, 36.89], [-6.93, 1.26, 36.89], [-6.97, 0.93, 34.98], [-6.93, -0.83, 34.99], [-4.91, 1.23, 34.94], [-4.98, -1.23, 33.2], [-6.89, 1.21, 32.97], [-7.05, 0.89, 31.06], [-7.08, -0.92, 30.91], [-4.89, 1.18, 30.98], [-8.91, 2.64, 48.37], [-10.93, -2.86, 48.4], [-10.92, -3.25, 46.57], [-10.94, 3.29, 46.55], [-8.93, -2.9, 46.54], [-8.92, 2.8, 44.56], [-10.93, -2.88, 44.58], [-10.93, -3.23, 42.68], [-10.93, 3.29, 42.68], [-8.93, -2.93, 42.68], [-8.93, 2.83, 40.75], [-10.93, -2.9, 40.75], [-10.93, -3.23, 38.82], [-10.93, 3.29, 38.82], [-8.93, -2.93, 38.82], [-8.93, 2.83, 36.89], [-10.93, -2.9, 36.89], [-10.94, -3.24, 34.99], [-10.94, 3.3, 34.98], [-8.93, -2.93, 34.97], [-8.98, 2.78, 33.0], [-10.91, -2.9, 33.03], [-10.84, -3.33, 31.12], [-10.82, 3.19, 31.01], [-8.83, 5.21, 31.36], [-8.91, -1.51, 48.37], [-10.93, 1.3, 48.4], [-10.92, 0.9, 46.57], [-10.94, -0.87, 46.55], [-8.93, 1.25, 46.54], [-8.92, -1.35, 44.56], [-10.93, 1.28, 44.58], [-10.93, 0.92, 42.68], [-10.93, -0.86, 42.68], [-8.93, 1.23, 42.68], [-8.93, -1.33, 40.75], [-10.93, 1.26, 40.75], [-10.93, 0.92, 38.82], [-10.93, -0.86, 38.82], [-8.93, 1.23, 38.82], [-8.93, -1.33, 36.89], [-10.93, 1.26, 36.89], [-10.95, 0.92, 34.97], [-10.93, -0.84, 34.94], [-8.92, 1.22, 34.96], [-9.04, -1.33, 33.0], [-10.91, 1.3, 33.04], [-11.26, 1.01, 31.14], [-11.01, -0.75, 31.03], [-8.85, 1.38, 31.02]], "relaxed_positions_A": [[-7.2, 1.39, 7.6], [-9.59, 2.77, 8.18], [-9.59, 0.0, 10.3], [-7.19, 1.38, 12.33], [-9.59, 2.77, 13.29], [-7.19, 1.38, 15.28], [-9.59, 2.77, 16.25], [-9.59, 0.0, 18.26], [-7.19, 1.38, 20.27], [-9.59, 2.77, 21.23], [-7.19, 1.38, 23.22], [-9.59, 2.77, 24.18], [-9.6, -0.02, 26.2], [-7.08, 1.44, 28.1], [-9.41, 2.67, 29.45], [-2.4, 1.39, 7.6], [-4.8, 2.77, 8.18], [-4.79, 0.0, 10.3], [-2.4, 1.38, 12.33], [-4.8, 2.77, 13.29], [-2.4, 1.38, 15.28], [-4.8, 2.77, 16.25], [-4.8, 0.0, 18.26], [-2.4, 1.38, 20.27], [-4.8, 2.77, 21.23], [-2.4, 1.38, 23.22], [-4.8, 2.77, 24.18], [-4.78, -0.03, 26.16], [-2.58, 1.47, 28.17], [-4.96, 2.89, 29.75], [-4.8, 5.54, 7.6], [-7.19, -1.38, 8.18], [-7.19, 4.16, 10.3], [-4.8, 5.54, 12.33], [-7.19, -1.38, 13.29], [-4.8, 5.54, 15.28], [-7.19, -1.38, 16.25], [-7.19, 4.15, 18.26], [-4.8, 5.54, 20.27], [-7.19, -1.38, 21.23], [-4.8, 5.54, 23.22], [-7.19, -1.38, 24.18], [-7.2, 4.16, 26.24], [-4.76, 5.5, 28.28], [-7.26, -1.27, 28.9], [-9.59, -2.77, 7.6], [-0.0, 2.77, 8.18], [-11.99, -4.15, 10.3], [-9.59, -2.77, 12.33], [0.0, 2.77, 13.29], [-9.59, -2.77, 15.28], [0.0, 2.77, 16.25], [0.0, 0.0, 18.26], [-9.59, -2.77, 20.27], [0.0, 2.77, 21.23], [-9.59, -2.77, 23.22], [0.0, 2.77, 24.18], [-0.01, 8.31, 26.21], [-9.73, -2.83, 28.3], [-0.24, 2.75, 29.43], [-0.0, 5.54, 7.6], [-2.4, 6.92, 8.18], [-2.39, 4.16, 10.3], [0.0, 5.54, 12.33], [-2.4, 6.92, 13.29], [0.0, 5.54, 15.28], [-2.4, 6.92, 16.25], [-2.4, 4.15, 18.26], [0.0, 5.54, 20.27], [-2.4, 6.92, 21.23], [0.0, 5.54, 23.22], [-2.4, 6.92, 24.18], [-2.39, 4.16, 26.22], [-11.87, 1.35, 28.2], [-2.25, 7.05, 29.0], [-0.91, 2.66, 48.37], [-2.94, 5.47, 48.39], [-2.92, 5.08, 46.57], [-2.94, 3.31, 46.54], [-0.94, 5.43, 46.53], [-0.92, 2.82, 44.55], [-2.94, 5.45, 44.58], [-2.93, 5.09, 42.67], [-2.93, 3.32, 42.67], [-0.93, 5.4, 42.67], [-0.93, 2.85, 40.74], [-2.93, 5.43, 40.74], [-2.93, 5.09, 38.82], [-2.93, 3.32, 38.82], [-0.93, 5.4, 38.82], [-0.93, 2.85, 36.89], [-2.93, 5.43, 36.89], [-2.95, 5.07, 34.99], [-2.94, 3.3, 34.95], [-0.93, 5.42, 34.96], [-0.91, 2.78, 32.94], [-2.94, 5.51, 33.11], [-3.18, 5.14, 31.24], [-3.27, 3.38, 31.02], [-1.07, 5.27, 31.29], [-0.91, 6.82, 48.37], [-2.94, 1.32, 48.39], [-2.92, 0.93, 46.57], [-2.94, -0.84, 46.54], [-0.94, 1.28, 46.53], [-0.92, 6.98, 44.55], [-2.94, 1.3, 44.58], [-2.93, 0.94, 42.67], [-2.93, -0.84, 42.67], [-0.93, 1.25, 42.67], [-0.93, 7.0, 40.74], [-2.93, 1.28, 40.74], [-2.93, 0.94, 38.82], [-2.93, -0.84, 38.82], [-0.93, 1.25, 38.82], [-0.93, 7.0, 36.89], [-2.93, 1.28, 36.89], [-2.92, 0.97, 34.96], [-2.91, -0.8, 34.97], [-0.93, 1.26, 34.97], [-1.05, 7.03, 33.07], [-2.85, 1.23, 32.95], [-3.05, 0.91, 31.03], [-2.83, -0.88, 30.92], [-0.69, 1.32, 30.94], [-4.91, 2.66, 48.37], [-6.93, 5.47, 48.39], [-6.92, 5.08, 46.57], [-6.94, 3.31, 46.54], [-4.93, 5.43, 46.53], [-4.92, 2.82, 44.55], [-6.93, 5.45, 44.58], [-6.93, 5.09, 42.67], [-6.93, 3.32, 42.67], [-4.93, 5.4, 42.67], [-4.93, 2.85, 40.74], [-6.93, 5.43, 40.74], [-6.93, 5.09, 38.82], [-6.93, 3.32, 38.82], [-4.93, 5.4, 38.82], [-4.93, 2.85, 36.89], [-6.93, 5.43, 36.89], [-6.97, 5.08, 35.0], [-6.92, 3.31, 34.95], [-4.92, 5.42, 34.99], [-4.98, 2.82, 33.06], [-6.9, 5.5, 33.12], [-6.94, 5.13, 31.28], [-6.63, 3.38, 31.01], [-4.96, 5.49, 31.43], [-4.91, -1.49, 48.37], [-6.93, 1.32, 48.39], [-6.92, 0.93, 46.57], [-6.94, -0.84, 46.54], [-4.93, 1.28, 46.53], [-4.92, -1.33, 44.55], [-6.93, 1.3, 44.58], [-6.93, 0.94, 42.67], [-6.93, -0.84, 42.67], [-4.93, 1.25, 42.67], [-4.93, -1.3, 40.74], [-6.93, 1.28, 40.74], [-6.93, 0.94, 38.82], [-6.93, -0.84, 38.82], [-4.93, 1.25, 38.82], [-4.93, -1.3, 36.89], [-6.93, 1.28, 36.89], [-6.98, 0.95, 34.96], [-6.93, -0.82, 34.99], [-4.91, 1.24, 34.95], [-4.99, -1.21, 33.17], [-6.9, 1.22, 32.97], [-7.06, 0.9, 31.05], [-7.08, -0.91, 30.9], [-4.9, 1.19, 30.99], [-8.9, 2.66, 48.37], [-10.93, -2.83, 48.39], [-10.92, -3.23, 46.57], [-10.94, 3.31, 46.54], [-8.93, -2.88, 46.53], [-8.91, 2.82, 44.55], [-10.93, -2.86, 44.58], [-10.92, -3.21, 42.67], [-10.92, 3.32, 42.67], [-8.93, -2.9, 42.67], [-8.93, 2.85, 40.74], [-10.92, -2.87, 40.74], [-10.92, -3.21, 38.82], [-10.92, 3.32, 38.82], [-8.93, -2.9, 38.82], [-8.93, 2.85, 36.89], [-10.92, -2.87, 36.89], [-10.93, -3.22, 34.97], [-10.92, 3.32, 34.98], [-8.93, -2.9, 34.97], [-8.98, 2.81, 32.99], [-10.91, -2.89, 33.03], [-10.86, -3.32, 31.12], [-10.83, 3.2, 31.0], [-8.82, 5.2, 31.37], [-8.9, -1.49, 48.37], [-10.93, 1.32, 48.39], [-10.92, 0.93, 46.57], [-10.94, -0.84, 46.54], [-8.93, 1.28, 46.53], [-8.91, -1.33, 44.55], [-10.93, 1.3, 44.58], [-10.92, 0.94, 42.67], [-10.92, -0.84, 42.67], [-8.93, 1.25, 42.67], [-8.93, -1.3, 40.74], [-10.92, 1.28, 40.74], [-10.92, 0.94, 38.82], [-10.92, -0.84, 38.82], [-8.93, 1.25, 38.82], [-8.93, -1.3, 36.89], [-10.92, 1.28, 36.89], [-10.96, 0.94, 34.96], [-10.93, -0.83, 34.94], [-8.92, 1.24, 34.97], [-9.02, -1.3, 32.97], [-10.89, 1.31, 33.04], [-11.25, 1.0, 31.15], [-11.01, -0.76, 31.03], [-8.87, 1.39, 31.0]], "largest_force_eV_per_A": 0.015}, "notes_on_the_results": {"warnings": ["The comparison with measurements had no search of the whole zone, and took every spin–orbit shift from r²SCAN, so it doesn't test how the edges of SrMg₂Bi₂ and PbTiO₃ are found here."], "why_null": "Values of valence_offset_eV, conduction_offset_eV, interface_dipole_eV, alignment and other_endings that aren't known to be sound are left out."}, "run_times": ["structure search with the learned potential PET-MAD and D3 (225 atoms): 438 s on 16 vCPUs (Intel Xeon).", "r²SCAN+rVV10 potentials and edges of a bulk crystal in our DFT code, 2 runs (5 atoms): 4 to 5 s each on 16 vCPUs (AMD EPYC).", "HSE06 band edges of a bulk crystal in our DFT code, 2 runs (5 atoms): 10 s each on 16 vCPUs (AMD EPYC).", "r²SCAN+rVV10 relaxation of a slab in our DFT code, 5 runs (75 to 225 atoms): 138 to 1,260 s each on 16 vCPUs (Intel Xeon).", "r²SCAN+rVV10 single point of a slab in our DFT code, 2 runs (225 atoms): 256 to 321 s each on 60 vCPUs (Intel Xeon).", "r²SCAN+rVV10 single point of a slab in our DFT code, 3 runs (75 to 150 atoms): 122 to 209 s each on 16 vCPUs (Intel Xeon).", "HSE06 band edges of SrMg₂Bi₂, at listed points and over the zone, in our DFT code (5 atoms): 22 s on 16 vCPUs (Intel Xeon).", "HSE06 band edges of SrMg₂Bi₂ over the zone, without and with spin–orbit coupling, each started from r²SCAN, in our DFT code (5 atoms): 219 s on 16 vCPUs (Intel Xeon).", "HSE06 band edges of PbTiO₃, at listed points and over the zone, in our DFT code (5 atoms): 12 s on 16 vCPUs (AMD EPYC).", "HSE06 band edges of PbTiO₃ over the zone, without and with spin–orbit coupling, each started from r²SCAN, in our DFT code (5 atoms): 39 s on 16 vCPUs (Intel Xeon)."]}